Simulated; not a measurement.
{"formula": "RaAs3", "space_group": "C2/m", "property": "Bader charges", "method": {"name": "r²SCAN+rVV10, with Bader's analysis of the density", "program": "our DFT code", "known_error": "In our tests on over 100 crystals, our DFT code's and VASP's mean charges of an element differed by 0.01 e in the median, and by about 0.3 e at most, in perchlorates, where our DFT code's match a calculation with all the electrons."}, "notes": ["Sites are numbered by element in the order of the structure's list, and are given only where an element's atoms differ by 0.05 e or more.", "A Bader charge is not an oxidation state: in a salt it's usually smaller, and in an alloy it also counts how the atoms share the space.", "Our own script averages the atoms' charges, and gives any maximum of the density on a bond between two like atoms of a non-metal or metalloid to those atoms.", "Electrons between the atoms, as in an electride, count as an atom's unless the density has a maximum there.", "The values leave out spin–orbit coupling.", "The remaining notes are on the crystal's structure and ground state.", "Nearly all the compounds of Ra from which the hull is built are copies of like elements' compounds, so a missing competing phase is likelier than usual."], "caution": "The crystal's structure or ground state is in some doubt; see the notes after the results.", "structure": {"cell": {"a": 10.45, "b": 7.865, "c": 6.171, "beta": 113.65}, "sites": [["Ra", "4i", 0.1631, 0, 0.3414], ["As", "4i", 0.4907, 0, 0.1959], ["As", "8j", 0.1393, 0.2373, 0.8233]], "relaxed_in": "r²SCAN+rVV10", "starting_structure": "a guess, made by putting other elements into another crystal's structure, with its cell estimated from like compounds, by learned potentials and a fit to DFT's volumes"}, "values": {"mean_charges_e": {"Ra": 1.38, "As": -0.46}, "charges_of_unlike_sites_e": {"As1": -0.17, "As2": -0.61}, "mean_basin_volumes_Å3": {"Ra": 31.2, "As": 28.3}}, "ground_state": {"method": "r²SCAN+rVV10", "program": "our DFT code", "energy_above_hull_meV_per_atom": 8, "magnetic_order": "none"}, "notes_on_the_results": {"notes": ["The remaining notes are on the crystal's structure and ground state.", "The crystal lies 8 meV per atom above another structure of this formula, one built by analogy with a form of SrP₃, in space group C2/m too but with its atoms arranged differently.", "The ground state's bands, in r²SCAN+rVV10, touch or overlap only slightly, and that functional can close a real gap."]}, "run_times": {"this_property": ["Our DFT code, r²SCAN+rVV10 single point with Bader charges (8 atoms, 392 k-points): 22 s on 16 vCPUs (AMD EPYC)."]}}